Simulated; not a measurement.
{"material": "Pm-3m ZrRh₃(100) on Pbca PdS₂(001)", "family": "metals on semiconductors and insulators", "design": {"substrate": "PdS2", "film": "ZrRh3", "fit": 1}, "method": "One abrupt interface between two stoichiometric slabs in vacuum, at 0 K, with the film strained to the substrate. Indices are on the axes of each space group's standard setting. Each crystal was relaxed beforehand in r²SCAN+rVV10 in VASP. The learned potential PET-MAD ranked its faces and endings, and with D3 chose the arrangement, and but for magnetic metals and some other magnets set the film's thinning and inner displacements and each slab's far face, which DFT holds as they are. r²SCAN+rVV10 in our DFT code (PAW, 480 eV, dipole correction) relaxed up to 6 Å on each side of the interface, and the same atoms of each slab alone, for up to three pairs of endings. The values are those of the pair with the highest work of separation less the cost of its two cuts, which is the potential's less what the bare slabs gain in DFT. Band edges are those of the unstrained bulk crystals in HSE06, plus any spin–orbit shift from r²SCAN in VASP, lined up by the atoms' potentials in each slab's middle, and followed to the interface along any field there.", "check_against_measurements": {"summary": "The barriers were compared with published measurements on 249 pairs, whatever face was measured and with a pair's two barriers related by its measured gap, and were 0.45 eV off for electrons and 0.53 for holes (root mean square), with the largest misses on wide gaps. Their differences between two substrates under one metal beat predicting none, though for electrons only narrowly without the gaps of over 5 eV, but those between two metals on one substrate didn't: they were 0.44 eV off against 0.38, though 70% of those measured at 0.2 eV or more had the right sign. The works were compared with those of 62 pairs, mostly from liquid drops on ceramics or glass and then raised by 28% (the median by which the solid metals' calculated surface energies exceed their liquids' measured surface tensions), and were 0.76 J/m² too high on average, most of all on nitrides, SiC and diamond, and their differences were worse than predicting none (1.04 against 0.54 J/m²). The dipole is unchecked. Where two metals' barriers were calculated to differ by 0.65 eV or more, the measured difference was typically a third of that, so a ranking of metals is the calculation's, and may not hold in real contacts. The 25 electron barriers that were calculated at 0.6 eV or less, with 1.5 eV or more for holes, were 0.5 eV too low on average. About a fifth of the library was added after this comparison: most of its magnets, ordered alloys and semimetals, every crystal of over 24 atoms, and those with Pr, Nd or a noble gas. Eleven electron barriers with those metals, seven of them Cr's, were then 0.77 eV off, or 0.43 without Cr on BN, which was 2.2 eV too low. Three more were stopped unfinished.", "properties": {"electron barrier": {"bar": "missed, with an error in a change of substrate of 0.63 eV, against a bar of 0.40 and 1.31 for predicting no change", "least_change_taken_as_resolved": "0.65 eV"}, "hole barrier": {"bar": "missed, with an error in a change of substrate of 0.80 eV, against a bar of 0.40 and 1.71 for predicting no change", "least_change_taken_as_resolved": "0.8 eV"}}, "failed": {"a barrier's change between two metals on one substrate": "an error of 0.44 eV, against a bar of 0.40 and 0.38 for predicting no change", "work of separation": "an error in a change of 1.04 J/m², against a bar of 0.45 and 0.54 for predicting no change"}}, "known_limit": "Against measurements of liquid metals on crystals with a gap, this method's works of separation did worse than predicting no change. They are those of ideal, clean faces, and can be many times the measured ones, above all on diamond, SiC and nitrides.", "warnings": ["Nothing tests how far the two crystals would react in time, or whether this interface could be grown. Other faces, endings or oxygen contents can give very different values."], "caution": "Some of these results are doubtful; see the notes after them.", "substrate": {"formula": "PdS2", "space_group": "Pbca", "lattice_lengths_A": [5.48, 5.559, 7.543], "face": "(001)", "cells_in_the_ending": 1, "outer_planes_before_relaxing": "S₂, Pd₂ at 0.6 Å, S₂ at 1.2 Å", "on_the_relaxed_bare_face": "each element's outermost atom lies at a depth of 0.0 Å for S and 0.7 Å for Pd", "hse06_gap_eV": 0.91, "r2scan_rvv10_gap_without_spin_orbit_coupling_eV": 0.12, "spin_orbit_coupling_included": true, "bare_ionisation_energy_eV": 5.36, "bare_electron_affinity_eV": 4.45}, "film": {"formula": "ZrRh3", "space_group": "Pm-3m", "lattice_lengths_A": [3.922, 3.922, 3.922], "face": "(100)", "cells_in_the_ending": 1, "outer_planes_before_relaxing": "Rh₂, ZrRh at 2.0 Å", "on_the_relaxed_bare_face": "each element's outermost atom lies at a depth of 0.0 Å for Rh and 1.9 Å for Zr", "note": "The lattice lengths are the unstrained crystal's, and the bare levels the strained film's.", "bare_work_function_eV": 4.81}, "fit": "2 cells of ZrRh₃(100) on 1 of PdS₂(001), with [01-1] along [100], in 30.5 Å² and 60 atoms; the film is strained by +0.2% and −1.2% in the plane and +0.6% along its normal", "values": {"electron_barrier_eV": 0.47, "hole_barrier_eV": 0.44, "work_of_separation_J_per_m2": 2.41, "shortest_distance_across_A": 2.31, "interface_dipole_eV": -0.11}, "standard_errors": {"electron_barrier_eV": 0.22, "hole_barrier_eV": 0.22, "interface_dipole_eV": 0.2, "shortest_distance_across_A": 0.06}, "definitions": {"electron_barrier_eV": "The substrate's conduction edge less the Fermi level.", "hole_barrier_eV": "The Fermi level less the substrate's valence edge.", "work_of_separation_J_per_m2": "The energy to part the interface into two relaxed slabs, with the film still strained.", "shortest_distance_across_A": "The shortest distance between an atom of the substrate and one of the film.", "interface_dipole_eV": "How far joining raises the film's levels against the substrate's, from where a common vacuum level puts them.", "standard_errors": "Rough allowances for tied endings, a field in a slab, charge in r²SCAN's bands or a semimetal's gap on the k-mesh. They aren't statistical, and leave out the method's own error."}, "search": ["the learned potential PET-MAD, with D3's dispersion, relaxed 32 placings of 2 pairs of endings, and has a work of separation of 2.46 J/m² for this one", "PdS₂ ends, before relaxing and in one cell of its face, in S₂, Pd₂ at 0.6 Å, S₂ at 1.2 Å", "ZrRh₃ ends, before relaxing and in one cell of its face, in Rh₂, ZrRh at 2.0 Å"], "other_endings": ["in the same DFT with ZrRh₃ ending in ZrRh, Rh₂ at 2.0 Å, which ranks 0.03 J/m² behind: electron barrier 0.29 eV, hole barrier 0.62 eV, dipole −0.17 eV and work of separation 2.40 J/m², with a bare work function of 4.57 eV for ZrRh₃ and Rh–S nearest across (its joined cell's furthest atom, of S, moved 0.20 Å; less sure, for charge in r²SCAN's own bands)", "another pair of endings ties with the first, in this ranking or in the potential's alone, so its values could have come first"], "bonding": "shortest distance across 2.31 Å (Rh–S, the film's atom first); contacts within 1.17 times their covalent radii and 0.7 Å of both atoms' shortest: Rh–S 19.7 per nm² at 2.31–2.47 Å, Rh–Pd 6.6 per nm² at 2.75–2.78 Å", "structure": {"cell_A": [[5.48, 0.0, 0.0], [0.0, 5.559, 0.0], [0.0, 0.0, 44.8]], "symbols": "S S Pd Pd S S S S Pd Pd S S S S Pd Pd S S S S Pd Pd S S S S Pd Pd S S S S Pd Pd S S Zr Rh Rh Rh Zr Rh Rh Rh Zr Rh Rh Rh Zr Rh Rh Rh Zr Rh Rh Rh Zr Rh Rh Rh", "substrate_atoms": 36, "positions_from_the_learned_potential_A": [[4.91, 4.93, 6.6], [3.31, 2.15, 6.6], [2.75, 5.54, 7.25], [5.47, 2.76, 7.25], [0.58, 0.6, 7.84], [2.16, 3.38, 7.84], [3.32, 0.61, 10.35], [4.9, 3.39, 10.35], [0.0, 0.0, 10.95], [2.74, 2.78, 10.95], [2.17, 4.95, 11.57], [0.57, 2.17, 11.57], [4.91, 4.95, 14.11], [3.31, 2.17, 14.11], [2.74, 0.0, 14.72], [0.0, 2.78, 14.72], [0.57, 0.61, 15.34], [2.17, 3.39, 15.34], [3.31, 0.61, 17.88], [4.91, 3.39, 17.88], [0.0, 0.0, 18.5], [2.74, 2.78, 18.5], [2.17, 4.95, 19.11], [0.57, 2.17, 19.11], [4.91, 4.95, 21.65], [3.31, 2.17, 21.65], [2.75, 5.56, 22.26], [5.46, 2.79, 22.31], [0.58, 0.6, 22.88], [2.16, 3.38, 22.87], [3.49, 0.38, 25.19], [5.02, 3.19, 25.08], [0.12, 5.28, 25.84], [2.97, 2.52, 25.88], [2.29, 4.67, 26.47], [0.85, 1.76, 27.15], [3.6, 1.8, 38.13], [3.6, 4.57, 38.2], [4.97, 0.4, 36.27], [2.23, 0.4, 36.27], [3.6, 1.79, 34.27], [3.6, 4.57, 34.29], [4.97, 0.41, 32.34], [2.22, 0.41, 32.33], [3.63, 1.8, 30.36], [3.6, 4.56, 30.39], [4.94, 0.36, 28.44], [2.23, 0.38, 28.41], [0.86, 4.57, 38.13], [0.86, 1.79, 38.2], [2.23, 3.18, 36.27], [4.97, 3.18, 36.27], [0.86, 4.57, 34.27], [0.86, 1.79, 34.29], [2.22, 3.17, 32.33], [4.97, 3.18, 32.34], [0.84, 4.57, 30.35], [0.87, 1.79, 30.35], [2.25, 3.2, 28.44], [4.95, 3.19, 28.35]], "relaxed_positions_A": [[4.91, 4.93, 6.6], [3.31, 2.15, 6.6], [2.75, 5.54, 7.25], [5.47, 2.76, 7.25], [0.58, 0.6, 7.84], [2.16, 3.38, 7.84], [3.32, 0.61, 10.35], [4.9, 3.39, 10.35], [0.0, 0.0, 10.95], [2.74, 2.78, 10.95], [2.17, 4.95, 11.57], [0.57, 2.17, 11.57], [4.91, 4.95, 14.11], [3.31, 2.17, 14.11], [2.74, 0.0, 14.72], [0.0, 2.78, 14.72], [0.57, 0.61, 15.34], [2.17, 3.39, 15.34], [3.31, 0.61, 17.88], [4.91, 3.39, 17.88], [0.0, 0.0, 18.5], [2.74, 2.78, 18.5], [2.17, 4.95, 19.11], [0.57, 2.17, 19.11], [4.91, 4.95, 21.65], [3.31, 2.17, 21.65], [2.75, 5.56, 22.28], [5.46, 2.79, 22.33], [0.58, 0.6, 22.89], [2.17, 3.38, 22.89], [3.48, 0.45, 25.21], [5.03, 3.26, 25.01], [0.11, 5.35, 25.81], [2.98, 2.59, 25.88], [2.28, 4.7, 26.49], [0.82, 1.77, 27.17], [3.58, 1.79, 38.15], [3.58, 4.56, 38.22], [4.95, 0.39, 36.29], [2.21, 0.39, 36.3], [3.57, 1.78, 34.3], [3.58, 4.56, 34.32], [4.94, 0.39, 32.35], [2.21, 0.39, 32.35], [3.61, 1.79, 30.39], [3.58, 4.56, 30.42], [4.92, 0.34, 28.46], [2.2, 0.39, 28.43], [0.84, 4.56, 38.15], [0.84, 1.78, 38.22], [2.21, 3.17, 36.29], [4.95, 3.17, 36.3], [0.83, 4.56, 34.3], [0.84, 1.78, 34.32], [2.21, 3.17, 32.35], [4.95, 3.17, 32.36], [0.82, 4.55, 30.36], [0.84, 1.79, 30.39], [2.2, 3.18, 28.44], [4.91, 3.16, 28.38]], "largest_force_eV_per_A": 0.031}, "notes_on_the_results": {"warnings": ["The Fermi level has reached r²SCAN's own valence band, whose carriers hold it back, so the barriers are less sure. The edges are read just behind the relaxed atoms."]}, "run_times": ["structure search with the learned potential PET-MAD and D3 (60 atoms): 168 s on 16 vCPUs (AMD EPYC).", "r²SCAN+rVV10 potentials and edges of a bulk crystal in our DFT code (12 atoms): 5 s on 16 vCPUs (AMD EPYC).", "HSE06 band edges of a bulk crystal in our DFT code (12 atoms): 8 s on 16 vCPUs (AMD EPYC).", "r²SCAN+rVV10 relaxation of a slab in our DFT code, 5 runs (24 to 60 atoms): 41 to 217 s each on 16 vCPUs (AMD EPYC, Intel Xeon).", "r²SCAN+rVV10 single point of a slab in our DFT code, 5 runs (24 to 60 atoms): 22 to 150 s each on 16 vCPUs (AMD EPYC, Intel Xeon)."]}